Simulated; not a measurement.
{"formula": "Cs2TiSeS2", "space_group": "Cmcm", "property": "band gap", "method": {"name": "HSE06, without phonons or spin–orbit coupling, but for the values that name the coupling", "program": "dft", "known_error": "In our tests on 150 semiconductors to which it gave 1 to 4 eV, HSE06 missed the measured gap by 0.3 eV on average, and was up to about 1 eV too narrow in ionic ones."}, "notes": ["Coordinates of k are in the reciprocal axes of the conventional cell."], "values": {"band_gap_eV": 2.18, "gap_type": "direct", "valence_top_at": "zone-boundary point k = (1, 0, 0)", "conduction_bottom_at": "zone-boundary point k = (1, 0, 0)", "least_direct_gap_eV": 2.18, "band_gap_with_spin_orbit_eV": 2.18}, "structure": {"cell": {"a": 12.426, "b": 9.303, "c": 6.543}, "sites": [["Cs", "8g", 0.1586, 0.1685, 0.25], ["Ti", "4c", 0, 0.5739, 0.25], ["Se", "4c", 0, 0.8284, 0.25], ["S", "8e", 0.3708, 0, 0]], "relaxed_in": "r²SCAN+rVV10", "starting_structure": "a guess, made by putting other elements into another crystal's structure, and relaxing or resizing it with learned potentials"}, "ground_state": {"method": "r²SCAN+rVV10", "program": "dft", "energy_above_hull_meV_per_atom": 0, "band_gap_eV": 1.51, "magnetic_order": "none"}, "notes_on_the_results": {"notes": ["Spin–orbit coupling doesn't change the gap in r²SCAN on this structure, and so is taken not to change HSE06's."]}, "run_times": {"this_property": ["HSE06 single point with band energies (12 atoms, 36 k-points, bands at 3 k-points): 38 s on 16 vCPUs (Intel Xeon).", "r²SCAN single point, 2 runs (12 atoms): 9 s (24 k-points) and 21 s (96 k-points) on 4 vCPUs (Intel Xeon).", "r²SCAN single point with band energies (12 atoms, 24 k-points, bands at 51 k-points): 5 s on 16 vCPUs (AMD EPYC).", "r²SCAN single point with band energies (12 atoms, 24 k-points, bands at 8 k-points): 12 s on 4 vCPUs (Intel Xeon).", "r²SCAN+SOC single point with band energies (12 atoms, 24 k-points, with a search for the band edges over many further k-points): 18 s on 16 vCPUs (Intel Xeon).", "Together these used 19 vCPU-minutes.", "Of these, the runs added for a study of the band edges with spin–orbit coupling (methods run: r²SCAN, r²SCAN+SOC) used 8.9 vCPU-minutes.", "A calculation may also rest on runs that weren't added for it."]}}